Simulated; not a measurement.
{"material": "P4/nmm HfSiS(001) on P-43m Cu₃VS₄(100)", "family": "metals on semiconductors and insulators", "design": {"substrate": "Cu3VS4", "film": "HfSiS", "fit": 1}, "method": "One abrupt interface between two stoichiometric slabs in vacuum, at 0 K, with the film strained to the substrate. Indices are on the axes of each space group's standard setting. Each crystal was relaxed beforehand in r²SCAN+rVV10 in VASP. The learned potential PET-MAD ranked its faces and endings, and with D3 chose the arrangement, and but for magnetic metals and some other magnets set the film's thinning and inner displacements and each slab's far face, which DFT holds as they are. r²SCAN+rVV10 in our DFT code (PAW, 480 eV, dipole correction) relaxed up to 6 Å on each side of the interface, and the same atoms of each slab alone, for up to three pairs of endings. The values are those of the pair with the highest work of separation less the cost of its two cuts, which is the potential's less what the bare slabs gain in DFT. That pair's bare substrate is then looked up in a table, made once beforehand, of the slabs that this library's calculations relaxed for the same cut of that face. The lowest in the same cell and on the same k-mesh is taken, unless one on another mesh, or in a smaller cell that tiles this one, is clearly lower. Any with more paired anions is passed over. The table's slab is run as it stands, in this cell and on this k-mesh, and here it's 0.25 J/m² lower than the search's own. So the work of separation, the substrate's bare levels and the dipole are that slab's. The bare film is the search's own, and may not be its lowest. The film is then joined to that slab again, as it is wherever under 0.5 J/m² of work is left. On that build the new cell ends 0.10 J/m² above the first, so the first is reported, with none of its values from that build. The field that carries the joined cell's band edges to the interface is still fitted with the search's own slab. Band edges are those of the unstrained bulk crystals in HSE06, plus any spin–orbit shift, lined up by the atoms' potentials in each slab's middle, and followed to the interface along any field there. The spin–orbit shifts of Cu₃VS₄ are from r²SCAN in VASP.", "check_against_measurements": {"summary": "The barriers were compared with published measurements on 249 pairs, whatever face was measured and with a pair's two barriers related by its measured gap, and were 0.45 eV off for electrons and 0.53 for holes (root mean square), with the largest misses on wide gaps. Their differences between two substrates under one metal beat predicting none, though for electrons only narrowly without the gaps of over 5 eV, but those between two metals on one substrate didn't: they were 0.44 eV off against 0.38, though 70% of those measured at 0.2 eV or more had the right sign. The works were compared with those of 62 pairs, mostly from liquid drops on ceramics or glass and then raised by 28% (the median by which the solid metals' calculated surface energies exceed their liquids' measured surface tensions), and were 0.76 J/m² too high on average, most of all on nitrides, SiC and diamond, and their differences were worse than predicting none (1.04 against 0.54 J/m²). The dipole is unchecked. Where two metals' barriers were calculated to differ by 0.65 eV or more, the measured difference was typically a third of that, so a ranking of metals is the calculation's, and may not hold in real contacts. The 25 electron barriers that were calculated at 0.6 eV or less, with 1.5 eV or more for holes, were 0.5 eV too low on average. About a fifth of the library was added after this comparison: most of its magnets, ordered alloys and semimetals, every crystal of over 24 atoms, and those with Pr, Nd or a noble gas. Eleven electron barriers with those metals, seven of them Cr's, were then 0.77 eV off, or 0.43 without Cr on BN, which was 2.2 eV too low. Three more were stopped unfinished.", "properties": {"electron barrier": {"bar": "missed, with an error in a change of substrate of 0.63 eV, against a bar of 0.40 and 1.31 for predicting no change", "least_change_taken_as_resolved": "0.65 eV"}, "hole barrier": {"bar": "missed, with an error in a change of substrate of 0.80 eV, against a bar of 0.40 and 1.71 for predicting no change", "least_change_taken_as_resolved": "0.8 eV"}}, "failed": {"a barrier's change between two metals on one substrate": "an error of 0.44 eV, against a bar of 0.40 and 0.38 for predicting no change", "work of separation": "an error in a change of 1.04 J/m², against a bar of 0.45 and 0.54 for predicting no change"}}, "known_limit": "Against measurements of liquid metals on crystals with a gap, this method's works of separation did worse than predicting no change. They are those of ideal, clean faces, and can be many times the measured ones, above all on diamond, SiC and nitrides.", "warnings": ["Nothing tests how far the two crystals would react in time, or whether this interface could be grown. Other faces, endings or oxygen contents can give very different values."], "caution": "Some of these results are doubtful; see the notes after them.", "substrate": {"formula": "Cu3VS4", "space_group": "P-43m", "lattice_lengths_A": [5.342, 5.342, 5.342], "face": "(100)", "cells_in_the_ending": 2, "outer_planes_before_relaxing": "Cu, S₄ at 1.4 Å, Cu₄V₂ at 2.7 Å", "on_the_relaxed_bare_face": "each element's outermost atom lies at a depth of 0.0 Å for S, 1.2 Å for Cu and 1.3 Å for V", "hse06_gap_eV": 2.0, "r2scan_rvv10_gap_without_spin_orbit_coupling_eV": 1.19, "spin_orbit_coupling_included": true, "bare_ionisation_energy_eV": 6.42, "bare_electron_affinity_eV": 4.42}, "film": {"formula": "HfSiS", "space_group": "P4/nmm", "lattice_lengths_A": [3.515, 3.515, 7.999], "face": "(001)", "cells_in_the_ending": 1, "outer_planes_before_relaxing": "S, Hf at 0.9 Å", "on_the_relaxed_bare_face": "each element's outermost atom lies at a depth of 0.0 Å for S, 1.1 Å for Hf and 3.2 Å for Si", "note": "The lattice lengths are the unstrained crystal's, and the bare levels the strained film's.", "bare_work_function_eV": 4.71}, "fit": "5 cells of HfSiS(001) on 2 of Cu₃VS₄(100), with [2-10] along [011], in 57.1 Å² and 140 atoms; the film is strained by −3.9% and −3.9% in the plane and +4.7% along its normal", "values": {"electron_barrier_eV": 1.39, "hole_barrier_eV": 0.61, "work_of_separation_J_per_m2": 0.38, "shortest_distance_across_A": 2.36, "interface_dipole_eV": -1.11}, "standard_errors": {}, "definitions": {"electron_barrier_eV": "The substrate's conduction edge less the Fermi level.", "hole_barrier_eV": "The Fermi level less the substrate's valence edge.", "work_of_separation_J_per_m2": "The energy to part the interface into two relaxed slabs, with the film still strained.", "shortest_distance_across_A": "The shortest distance between an atom of the substrate and one of the film.", "interface_dipole_eV": "How far joining raises the film's levels against the substrate's, from where a common vacuum level puts them."}, "search": ["the learned potential PET-MAD, with D3's dispersion, relaxed 32 placings, and has a work of separation of 0.67 J/m² for this one, against its own bare slabs", "Cu₃VS₄(100) is made neutral by a partly filled outer plane, and ends, before relaxing and in 2 cells of its face, in Cu, S₄ at 1.4 Å, Cu₄V₂ at 2.7 Å", "HfSiS ends, before relaxing and in one cell of its face, in S, Hf at 0.9 Å"], "other_endings": [], "bonding": "shortest distance across 2.36 Å (S–Cu, the film's atom first); contacts within 1.17 times their covalent radii and 0.7 Å of both atoms' shortest: S–Cu 3.5 per nm² at 2.36 Å", "structure": {"cell_A": [[5.342, 5.342, 0.0], [-5.342, 5.342, 0.0], [0.0, 0.0, 56.0]], "symbols": "Cu S S S S Cu Cu V Cu Cu V S S S S Cu Cu S S S S Cu Cu V Cu Cu V S S S S Cu Cu S S S S Cu Cu V Cu Cu V S S S S Cu Cu S S S S Cu Cu V Cu Cu V S S S S Cu Cu S S S S Cu Cu V Cu Cu V S S S S Cu S Hf Si Si Hf S S Hf Si Si Hf S S Hf Si Si Hf S S Hf Si Si Hf S S Hf Si Si Hf S S Hf Si Si Hf S S Hf Si Si Hf S S Hf Si Si Hf S S Hf Si Si Hf S S Hf Si Si Hf S", "substrate_atoms": 80, "positions_from_the_learned_potential_A": [[2.66, 2.67, 6.59], [-1.38, 9.3, 7.75], [1.37, 1.37, 7.75], [-1.42, 3.92, 7.72], [1.41, 6.75, 7.72], [0.0, 7.97, 9.02], [2.63, 5.35, 9.02], [-2.67, 8.01, 9.07], [-0.01, 2.7, 9.01], [-2.64, 5.33, 9.01], [2.67, 8.01, 8.96], [1.4, 3.94, 10.31], [-1.41, 6.74, 10.31], [1.4, 9.28, 10.27], [3.94, 6.74, 10.27], [2.67, 2.67, 11.71], [-2.67, 2.67, 11.67], [3.95, 3.95, 13.09], [1.4, 1.4, 13.09], [-1.4, 3.95, 13.09], [1.4, 6.74, 13.09], [-0.0, 8.01, 14.36], [2.67, 5.34, 14.36], [2.67, 2.67, 14.36], [0.0, 2.67, 14.36], [-2.67, 5.34, 14.36], [-2.67, 2.67, 14.36], [1.4, 3.95, 15.64], [-1.4, 6.74, 15.64], [-3.95, 3.95, 15.64], [3.95, 6.74, 15.64], [2.67, 2.67, 17.04], [-2.67, 2.67, 17.04], [3.95, 3.95, 18.43], [1.4, 1.4, 18.43], [-1.4, 3.95, 18.43], [1.4, 6.74, 18.43], [-0.0, 8.01, 19.71], [2.67, 5.34, 19.71], [2.67, 2.67, 19.71], [0.0, 2.67, 19.71], [-2.67, 5.34, 19.71], [-2.67, 2.67, 19.71], [1.4, 3.95, 20.98], [-1.4, 6.74, 20.98], [-3.95, 3.95, 20.98], [3.95, 6.74, 20.98], [2.67, 2.67, 22.38], [-2.67, 2.67, 22.38], [3.95, 3.95, 23.77], [1.4, 1.4, 23.77], [-1.4, 3.95, 23.77], [1.4, 6.74, 23.77], [-0.0, 8.01, 25.05], [2.67, 5.34, 25.05], [2.67, 2.67, 25.05], [0.0, 2.67, 25.05], [-2.67, 5.34, 25.05], [-2.67, 2.67, 25.05], [1.4, 3.95, 26.32], [-1.4, 6.74, 26.32], [-3.95, 3.95, 26.32], [3.95, 6.74, 26.32], [2.68, 2.68, 27.73], [-2.66, 2.68, 27.72], [-1.35, 9.26, 29.12], [1.36, 1.44, 29.13], [-1.43, 3.99, 29.11], [1.45, 6.72, 29.11], [-0.01, 7.91, 30.39], [2.76, 5.36, 30.39], [2.68, 2.68, 30.42], [0.02, 2.79, 30.39], [-2.75, 5.35, 30.39], [-2.67, 2.68, 30.38], [1.47, 3.99, 31.64], [-1.46, 6.71, 31.65], [1.35, 9.24, 31.67], [-1.34, 1.47, 31.67], [-2.65, 2.71, 33.05], [1.07, 8.58, 49.41], [-2.14, 4.31, 48.37], [-3.74, 4.84, 46.23], [-2.67, 2.7, 46.23], [1.07, 8.58, 44.08], [-2.14, 4.31, 43.11], [1.07, 8.58, 41.02], [-2.13, 4.3, 40.04], [-3.74, 4.84, 37.89], [-2.67, 2.7, 37.89], [1.06, 8.59, 35.75], [-2.11, 4.3, 34.69], [-1.07, 2.17, 49.41], [1.07, 3.24, 48.37], [-0.53, 3.77, 46.23], [0.53, 1.64, 46.23], [-1.07, 2.17, 44.08], [1.07, 3.24, 43.11], [-1.07, 2.17, 41.02], [1.07, 3.24, 40.04], [-0.53, 3.77, 37.89], [0.54, 1.63, 37.9], [-1.06, 2.16, 35.75], [1.07, 3.23, 34.74], [0.0, 5.38, 49.41], [2.14, 6.44, 48.37], [0.53, 6.98, 46.23], [1.6, 4.84, 46.23], [0.0, 5.37, 44.08], [2.14, 6.44, 43.11], [0.0, 5.37, 41.02], [2.14, 6.44, 40.04], [0.54, 6.98, 37.89], [1.61, 4.84, 37.89], [0.0, 5.37, 35.75], [2.12, 6.45, 34.69], [3.21, 4.31, 49.41], [0.0, 0.03, 48.37], [3.74, 5.91, 46.23], [-0.53, 9.12, 46.23], [3.21, 4.31, 44.08], [0.0, 0.03, 43.11], [3.21, 4.31, 41.02], [0.0, 0.03, 40.04], [3.74, 5.91, 37.89], [-0.53, 9.12, 37.9], [3.22, 4.3, 35.75], [0.0, 0.03, 34.7], [-3.21, 6.44, 49.41], [-1.07, 7.51, 48.37], [2.67, 2.7, 46.23], [-1.6, 5.91, 46.23], [-3.2, 6.44, 44.08], [-1.07, 7.51, 43.11], [-3.2, 6.44, 41.02], [-1.06, 7.51, 40.04], [2.67, 2.7, 37.89], [-1.6, 5.91, 37.89], [-3.21, 6.45, 35.75], [-1.06, 7.52, 34.74]], "relaxed_positions_A": [[2.66, 2.67, 6.59], [-1.38, 9.3, 7.75], [1.37, 1.37, 7.75], [-1.42, 3.92, 7.72], [1.41, 6.75, 7.72], [0.0, 7.97, 9.02], [2.63, 5.35, 9.02], [-2.67, 8.01, 9.07], [-0.01, 2.7, 9.01], [-2.64, 5.33, 9.01], [2.67, 8.01, 8.96], [1.4, 3.94, 10.31], [-1.41, 6.74, 10.31], [1.4, 9.28, 10.27], [3.94, 6.74, 10.27], [2.67, 2.67, 11.71], [-2.67, 2.67, 11.67], [3.95, 3.95, 13.09], [1.4, 1.4, 13.09], [-1.4, 3.95, 13.09], [1.4, 6.74, 13.09], [0.0, 8.01, 14.36], [2.67, 5.34, 14.36], [2.67, 2.67, 14.36], [0.0, 2.67, 14.36], [-2.67, 5.34, 14.36], [-2.67, 2.67, 14.36], [1.4, 3.95, 15.64], [-1.4, 6.74, 15.64], [-3.95, 3.95, 15.64], [3.95, 6.74, 15.64], [2.67, 2.67, 17.04], [-2.67, 2.67, 17.04], [3.95, 3.95, 18.43], [1.4, 1.4, 18.43], [-1.4, 3.95, 18.43], [1.4, 6.74, 18.43], [0.0, 8.01, 19.71], [2.67, 5.34, 19.71], [2.67, 2.67, 19.71], [0.0, 2.67, 19.71], [-2.67, 5.34, 19.71], [-2.67, 2.67, 19.71], [1.4, 3.95, 20.98], [-1.4, 6.74, 20.98], [-3.95, 3.95, 20.98], [3.95, 6.74, 20.98], [2.67, 2.67, 22.38], [-2.67, 2.67, 22.38], [3.95, 3.95, 23.77], [1.4, 1.4, 23.77], [-1.4, 3.95, 23.77], [1.4, 6.74, 23.77], [0.0, 8.01, 25.05], [2.67, 5.34, 25.05], [2.67, 2.67, 25.05], [0.0, 2.67, 25.05], [-2.67, 5.34, 25.05], [-2.67, 2.67, 25.05], [1.4, 3.95, 26.32], [-1.4, 6.74, 26.32], [-3.95, 3.95, 26.32], [3.95, 6.74, 26.32], [2.67, 2.68, 27.72], [-2.67, 2.67, 27.71], [-1.35, 9.26, 29.11], [1.36, 1.44, 29.11], [-1.44, 3.99, 29.1], [1.45, 6.71, 29.1], [-0.01, 7.9, 30.37], [2.76, 5.36, 30.38], [2.67, 2.68, 30.4], [0.01, 2.8, 30.37], [-2.75, 5.35, 30.38], [-2.67, 2.68, 30.36], [1.46, 4.0, 31.62], [-1.46, 6.7, 31.62], [1.34, 9.23, 31.65], [-1.34, 1.48, 31.66], [-2.66, 2.69, 33.04], [1.07, 8.58, 49.47], [-2.14, 4.3, 48.43], [-3.74, 4.84, 46.29], [-2.67, 2.7, 46.29], [1.07, 8.57, 44.14], [-2.14, 4.3, 43.16], [1.07, 8.57, 41.07], [-2.13, 4.3, 40.1], [-3.74, 4.83, 37.93], [-2.67, 2.7, 37.92], [1.06, 8.58, 35.77], [-2.11, 4.28, 34.69], [-1.07, 2.16, 49.47], [1.07, 3.23, 48.43], [-0.54, 3.77, 46.29], [0.53, 1.63, 46.29], [-1.07, 2.16, 44.14], [1.07, 3.23, 43.16], [-1.07, 2.16, 41.07], [1.07, 3.23, 40.1], [-0.53, 3.76, 37.93], [0.54, 1.63, 37.93], [-1.06, 2.16, 35.77], [1.07, 3.22, 34.76], [-0.0, 5.37, 49.47], [2.14, 6.44, 48.43], [0.53, 6.97, 46.29], [1.6, 4.84, 46.29], [0.0, 5.37, 44.14], [2.14, 6.44, 43.16], [0.0, 5.37, 41.07], [2.14, 6.44, 40.1], [0.54, 6.97, 37.93], [1.61, 4.84, 37.92], [0.0, 5.37, 35.78], [2.12, 6.45, 34.69], [3.2, 4.3, 49.47], [-0.0, 0.03, 48.43], [3.74, 5.9, 46.29], [-0.54, 9.11, 46.29], [3.21, 4.3, 44.14], [-0.0, 0.03, 43.16], [3.21, 4.3, 41.07], [0.0, 0.03, 40.1], [3.74, 5.9, 37.93], [-0.53, 9.11, 37.93], [3.22, 4.29, 35.77], [0.0, 0.02, 34.71], [-3.21, 6.44, 49.47], [-1.07, 7.51, 48.43], [2.67, 2.7, 46.29], [-1.6, 5.9, 46.29], [-3.2, 6.44, 44.14], [-1.07, 7.51, 43.16], [-3.2, 6.44, 41.07], [-1.07, 7.51, 40.1], [2.67, 2.7, 37.93], [-1.6, 5.9, 37.92], [-3.21, 6.44, 35.77], [-1.06, 7.51, 34.75]], "largest_force_eV_per_A": 0.014}, "notes_on_the_results": {"warnings": ["Cu₃VS₄'s bare levels, and so the dipole, are those of its partly filled plane, and may be far from a real surface's. So may the line-up, where the crystals hardly bond.", "HfSiS has few states at its Fermi level, which its faces, strain or doping can therefore move, and it's calculated without spin–orbit coupling.", "Alone, the slab of Cu₃VS₄ has rearranged, moving an atom of Cu by 3.8 Å. Its bare levels are that slab's, and the work is measured against it.", "The comparison with measurements had each search's own bare slabs and joined cell, so it doesn't test a work that is found this way."]}, "run_times": ["structure search with the learned potential PET-MAD and D3 (140 atoms): 179 s on 16 vCPUs (AMD EPYC).", "r²SCAN+rVV10 potentials and edges of a bulk crystal in our DFT code (8 atoms): 8 s on 16 vCPUs (AMD EPYC).", "HSE06 band edges of a bulk crystal in our DFT code (8 atoms): 13 s on 16 vCPUs (AMD EPYC).", "r²SCAN+rVV10 relaxation of a slab in our DFT code, 3 runs (60 to 140 atoms): 64 to 358 s each on 16 vCPUs (Intel Xeon).", "r²SCAN+rVV10 single point of a slab in our DFT code (140 atoms): 373 s on 60 vCPUs (AMD EPYC).", "r²SCAN+rVV10 single point of a slab in our DFT code, 2 runs (60 to 80 atoms): 173 to 401 s each on 16 vCPUs (Intel Xeon).", "r²SCAN+rVV10 single point of the table's slab in our DFT code (80 atoms): 454 s on 16 vCPUs (Intel Xeon).", "r²SCAN+rVV10 single point of a slab in our DFT code, 2 runs (140 atoms): 239 to 392 s each on 32 vCPUs (AMD EPYC, Intel Xeon).", "r²SCAN+rVV10 single point of a slab in our DFT code, 2 runs (60 to 80 atoms): 248 to 254 s each on 16 vCPUs (Intel Xeon).", "potentials and band edges of a bulk crystal in our DFT code, in r²SCAN+rVV10 (8 atoms): 8 s on 16 vCPUs (Intel Xeon).", "search of a film's placings with the learned potential PET-MAD and D3 (140 atoms): 120 s on 16 vCPUs (AMD EPYC).", "r²SCAN+rVV10 relaxation of a slab in our DFT code (140 atoms): 156 s on 16 vCPUs (Intel Xeon).", "HSE06 band edges of Cu₃VS₄, at listed points and over the zone, in our DFT code (8 atoms): 15 s on 16 vCPUs (Intel Xeon)."]}